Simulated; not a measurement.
{"material": "Fm-3m Pd(110) on F-43m SiGe(110)", "family": "metals on semiconductors and insulators", "design": {"substrate": "SiGe", "film": "Pd", "fit": 1}, "method": "One abrupt interface between two stoichiometric slabs in vacuum, at 0 K, with the film strained to the substrate. Indices are on the axes of each space group's standard setting. Each crystal was relaxed beforehand in r²SCAN+rVV10 in VASP. The learned potential PET-MAD ranked its faces and endings, and with D3 chose the arrangement, and but for magnetic metals and some other magnets set the film's thinning and inner displacements and each slab's far face, which DFT holds as they are. r²SCAN+rVV10 in our DFT code (PAW, 480 eV, dipole correction) relaxed up to 6 Å on each side of the interface, and the same atoms of each slab alone, for up to three pairs of endings. The values are those of the pair with the highest work of separation less the cost of its two cuts, which is the potential's less what the bare slabs gain in DFT. Band edges are those of the unstrained bulk crystals in HSE06, plus any spin–orbit shift from r²SCAN in VASP, lined up by the atoms' potentials in each slab's middle, and followed to the interface along any field there.", "check_against_measurements": {"summary": "The barriers were compared with published measurements on 249 pairs, whatever face was measured and with a pair's two barriers related by its measured gap, and were 0.45 eV off for electrons and 0.53 for holes (root mean square), with the largest misses on wide gaps. Their differences between two substrates under one metal beat predicting none, though for electrons only narrowly without the gaps of over 5 eV, but those between two metals on one substrate didn't: they were 0.44 eV off against 0.38, though 70% of those measured at 0.2 eV or more had the right sign. The works were compared with those of 62 pairs, mostly from liquid drops on ceramics or glass and then raised by 28% (the median by which the solid metals' calculated surface energies exceed their liquids' measured surface tensions), and were 0.76 J/m² too high on average, most of all on nitrides, SiC and diamond, and their differences were worse than predicting none (1.04 against 0.54 J/m²). The dipole is unchecked. Where two metals' barriers were calculated to differ by 0.65 eV or more, the measured difference was typically a third of that, so a ranking of metals is the calculation's, and may not hold in real contacts. The 25 electron barriers that were calculated at 0.6 eV or less, with 1.5 eV or more for holes, were 0.5 eV too low on average. About a fifth of the library was added after this comparison: most of its magnets, ordered alloys and semimetals, every crystal of over 24 atoms, and those with Pr, Nd or a noble gas. Eleven electron barriers with those metals, seven of them Cr's, were then 0.77 eV off, or 0.43 without Cr on BN, which was 2.2 eV too low. Three more were stopped unfinished.", "properties": {"electron barrier": {"bar": "missed, with an error in a change of substrate of 0.63 eV, against a bar of 0.40 and 1.31 for predicting no change", "least_change_taken_as_resolved": "0.65 eV"}, "hole barrier": {"bar": "missed, with an error in a change of substrate of 0.80 eV, against a bar of 0.40 and 1.71 for predicting no change", "least_change_taken_as_resolved": "0.8 eV"}}, "failed": {"a barrier's change between two metals on one substrate": "an error of 0.44 eV, against a bar of 0.40 and 0.38 for predicting no change", "work of separation": "an error in a change of 1.04 J/m², against a bar of 0.45 and 0.54 for predicting no change"}}, "known_limit": "Against measurements of liquid metals on crystals with a gap, this method's works of separation did worse than predicting no change. They are those of ideal, clean faces, and can be many times the measured ones, above all on diamond, SiC and nitrides. Our DFT code often warns that a k-mesh, which is shifted off Γ, lacks the crystal's symmetry. For 107 bulk crystals with that warning, the HSE06 gaps were within 0.1 eV of VASP's. Its effect on the slabs is untested.", "warnings": ["Nothing tests how far the two crystals would react in time, or whether this interface could be grown. Other faces, endings or oxygen contents can give very different values."], "caution": "Some of these results are doubtful; see the notes after them.", "substrate": {"formula": "SiGe", "space_group": "F-43m", "lattice_lengths_A": [5.53, 5.53, 5.53], "face": "(110)", "cells_in_the_ending": 1, "outer_planes_before_relaxing": "SiGe, SiGe at 2.0 Å", "on_the_relaxed_bare_face": "each element's outermost atom lies at a depth of 0.0 Å for Ge and 0.8 Å for Si", "hse06_gap_eV": 1.01, "r2scan_rvv10_gap_without_spin_orbit_coupling_eV": 0.72, "spin_orbit_coupling_included": true, "bare_ionisation_energy_eV": 5.18, "bare_electron_affinity_eV": 4.17}, "film": {"formula": "Pd", "space_group": "Fm-3m", "lattice_lengths_A": [3.897, 3.897, 3.897], "face": "(110)", "cells_in_the_ending": 1, "outer_planes_before_relaxing": "Pd, Pd at 1.4 Å, Pd at 2.8 Å", "note": "The lattice lengths are the unstrained crystal's, and the bare levels the strained film's.", "bare_work_function_eV": 4.85}, "fit": "2 cells of Pd(110) on 1 of SiGe(110), with [001] along [1-10], in 21.6 Å² and 44 atoms; the film is strained by +0.3% and +0.3% in the plane and −0.1% along its normal", "values": {"electron_barrier_eV": 0.78, "hole_barrier_eV": 0.23, "work_of_separation_J_per_m2": 4.24, "shortest_distance_across_A": 2.31, "interface_dipole_eV": -0.11}, "standard_errors": {}, "definitions": {"electron_barrier_eV": "The substrate's conduction edge less the Fermi level.", "hole_barrier_eV": "The Fermi level less the substrate's valence edge.", "work_of_separation_J_per_m2": "The energy to part the interface into two relaxed slabs, with the film still strained.", "shortest_distance_across_A": "The shortest distance between an atom of the substrate and one of the film.", "interface_dipole_eV": "How far joining raises the film's levels against the substrate's, from where a common vacuum level puts them."}, "search": ["the learned potential PET-MAD, with D3's dispersion, relaxed 32 placings, and has a work of separation of 4.41 J/m² for this one", "SiGe ends, before relaxing and in one cell of its face, in SiGe, SiGe at 2.0 Å", "the far face of SiGe, away from the interface, is capped with hydrogen, which the count of atoms includes"], "other_endings": [], "bonding": "shortest distance across 2.31 Å (Pd–Si, the film's atom first); contacts within 1.17 times their covalent radii and 0.7 Å of both atoms' shortest: Pd–Si 27.7 per nm² at 2.31–2.76 Å, Pd–Ge 23.1 per nm² at 2.50–2.67 Å", "structure": {"cell_A": [[3.911, 0.0, 0.0], [0.0, 5.53, 0.0], [0.0, 0.0, 48.0]], "symbols": "Ge Si Ge Si Ge Si Ge Si Ge Si Ge Si Ge Si Ge Si Ge Si Ge Si Ge Si Ge Si H H Pd Pd Pd Pd Pd Pd Pd Pd Pd Pd Pd Pd Pd Pd Pd Pd Pd Pd", "substrate_atoms": 26, "positions_from_the_learned_potential_A": [[1.96, 2.75, 7.94], [0.01, 1.4, 7.93], [0.01, 0.0, 9.86], [1.96, 4.15, 9.86], [1.96, 2.77, 11.82], [0.0, 1.38, 11.81], [0.0, 0.0, 13.77], [1.96, 4.15, 13.77], [1.96, 2.77, 15.73], [0.0, 1.38, 15.73], [0.0, 5.53, 17.68], [1.96, 4.15, 17.68], [1.96, 2.77, 19.64], [0.0, 1.38, 19.64], [0.0, 0.0, 21.59], [1.96, 4.15, 21.59], [1.96, 2.77, 23.55], [0.0, 1.38, 23.55], [3.9, 0.0, 25.52], [1.95, 4.19, 25.45], [2.0, 2.71, 27.28], [0.07, 1.33, 27.54], [1.43, 0.16, 29.3], [1.46, 3.17, 29.55], [1.96, 3.64, 6.69], [0.01, 0.52, 6.72], [3.41, 4.38, 41.31], [1.45, 0.23, 40.05], [3.41, 4.38, 38.64], [1.45, 0.23, 37.28], [3.41, 4.38, 35.93], [1.45, 0.23, 34.55], [3.41, 4.39, 33.21], [1.46, 0.26, 31.78], [3.41, 4.38, 30.38], [3.41, 1.61, 41.31], [1.45, 3.0, 40.05], [3.41, 1.62, 38.64], [1.45, 3.0, 37.28], [3.41, 1.62, 35.93], [1.45, 3.0, 34.57], [3.41, 1.61, 33.18], [1.45, 2.97, 31.84], [3.39, 1.63, 30.1]], "relaxed_positions_A": [[1.96, 2.75, 7.94], [0.01, 1.4, 7.93], [0.01, 0.0, 9.86], [1.96, 4.15, 9.86], [1.96, 2.77, 11.82], [0.0, 1.38, 11.81], [0.0, 0.0, 13.77], [1.96, 4.15, 13.77], [1.96, 2.77, 15.73], [0.0, 1.38, 15.73], [0.0, 5.53, 17.68], [1.96, 4.15, 17.68], [1.96, 2.77, 19.64], [0.0, 1.38, 19.64], [0.0, 0.0, 21.59], [1.96, 4.15, 21.59], [1.96, 2.77, 23.55], [0.0, 1.38, 23.55], [3.91, -0.0, 25.51], [1.97, 4.18, 25.45], [2.03, 2.72, 27.3], [0.11, 1.33, 27.51], [1.38, 0.16, 29.35], [1.46, 3.19, 29.6], [1.96, 3.64, 6.69], [0.01, 0.52, 6.72], [3.4, 4.38, 41.39], [1.44, 0.24, 40.13], [3.4, 4.39, 38.72], [1.44, 0.24, 37.35], [3.39, 4.39, 36.01], [1.43, 0.23, 34.61], [3.4, 4.38, 33.28], [1.45, 0.25, 31.85], [3.4, 4.36, 30.47], [3.4, 1.62, 41.39], [1.44, 3.0, 40.13], [3.4, 1.62, 38.72], [1.44, 3.0, 37.35], [3.39, 1.62, 36.01], [1.44, 3.0, 34.63], [3.39, 1.61, 33.24], [1.44, 2.97, 31.9], [3.36, 1.63, 30.17]], "largest_force_eV_per_A": 0.022}, "notes_on_the_results": {"warnings": ["Alone, the slab of SiGe has states deep in its gap, as a face that isn't fully reconstructed does. Its bare levels, the dipole and the work may therefore be far from a real surface's, and so may the line-up where the crystals hardly bond.", "The joined cell has rearranged, moving an atom of Ge in SiGe by 1.4 Å, and another search could end elsewhere."]}, "run_times": ["structure search with the learned potential PET-MAD and D3 (44 atoms): 129 s on 16 vCPUs (AMD EPYC).", "r²SCAN+rVV10 potentials and edges of a bulk crystal in our DFT code (2 atoms): 3 s on 16 vCPUs (AMD EPYC).", "HSE06 band edges of a bulk crystal in our DFT code (2 atoms): 4 s on 16 vCPUs (AMD EPYC).", "r²SCAN+rVV10 relaxation of a slab in our DFT code, 3 runs (18 to 44 atoms): 28 to 105 s each on 16 vCPUs (AMD EPYC, Intel Xeon).", "r²SCAN+rVV10 single point of a slab in our DFT code, 3 runs (18 to 44 atoms): 17 to 87 s each on 16 vCPUs (AMD EPYC, Intel Xeon)."]}